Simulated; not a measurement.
{"series": "Ordered monolayers: R–OH → RO* + ½ H₂; bare Al(111); 4.15 molecules per nm²", "what_changes": "the tail", "about": "These values are gathered from the members' own records, and the series may have further members that aren't given here. A pair of members is compared in the methods that have both. The methods disagree on it if two put it in opposite orders, each by more than any stated margin, and it's otherwise too close to tell if one is within that margin. Signs are counted likewise. A percentage is null where the mean size is within the margin. Agreement between methods doesn't show that they're right.", "quantities": [{"quantity": "the energy of the equation, per molecule, in eV", "members": [{"member": "R = butyl", "rev-vdW-DF2": -1.44, "r²SCAN+rVV10": -1.37, "optB88-vdW": -1.67, "BEEF-vdW": -1.25}, {"member": "R = phenyl", "rev-vdW-DF2": -1.38, "r²SCAN+rVV10": -1.31, "optB88-vdW": -1.62, "BEEF-vdW": -1.21}, {"member": "R = octyl", "rev-vdW-DF2": -1.72, "r²SCAN+rVV10": -1.65, "optB88-vdW": -2.07, "BEEF-vdW": -1.35}, {"member": "R = dodecyl", "rev-vdW-DF2": -2.1, "r²SCAN+rVV10": -2.01, "optB88-vdW": -2.6, "BEEF-vdW": -1.83}, {"member": "R = octadecyl", "rev-vdW-DF2": -2.63, "r²SCAN+rVV10": -2.57, "optB88-vdW": -3.33, "BEEF-vdW": -2.27}], "agreement": {"margin": 0.1, "r²SCAN+rVV10 against rev-vdW-DF2": {"on_each_member's_sign": {"agree": 5, "disagree": 0}, "on_each_pair's_order": {"agree": 9, "disagree": 0, "too_close_to_tell": 1}, "mean_difference": 0.072, "mean_absolute_difference_as_percent_of_the_mean_size": 3.9, "mean_absolute_difference_in_changes_between_members_as_percent_of_their_mean_size": 1.9}, "optB88-vdW against rev-vdW-DF2": {"on_each_member's_sign": {"agree": 5, "disagree": 0}, "on_each_pair's_order": {"agree": 9, "disagree": 0, "too_close_to_tell": 1}, "mean_difference": -0.404, "mean_absolute_difference_as_percent_of_the_mean_size": 21.8, "mean_absolute_difference_in_changes_between_members_as_percent_of_their_mean_size": 38.0}, "BEEF-vdW against rev-vdW-DF2": {"on_each_member's_sign": {"agree": 5, "disagree": 0}, "on_each_pair's_order": {"agree": 8, "disagree": 0, "too_close_to_tell": 2}, "mean_difference": 0.272, "mean_absolute_difference_as_percent_of_the_mean_size": 14.7, "mean_absolute_difference_in_changes_between_members_as_percent_of_their_mean_size": 18.0}}}, {"quantity": "the change of work function, in eV"}]}